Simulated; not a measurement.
{"formula": "RaIn2Te4", "space_group": "I422", "property": "band gap", "method": {"name": "HSE06, without phonons or spin–orbit coupling, but for the values that name the coupling", "program": "dft", "known_error": "In our tests on 150 semiconductors to which it gave 1 to 4 eV, HSE06 missed the measured gap by 0.3 eV on average, and was up to about 1 eV too narrow in ionic ones."}, "notes": ["The change that spin–orbit coupling makes to the gap is from HSE06 made self-consistent with it.", "In our tests on 16 gaps under 4 eV, HSE06 with the coupling was 0.2 eV narrower than measured on average, and it can be 1 eV narrower in an ionic crystal.", "Coordinates of k are in the reciprocal axes of the conventional cell.", "The remaining notes are on the crystal's structure and ground state.", "Nearly all the compounds of Ra from which the hull is built are copies of like elements' compounds, so a missing competing phase is likelier than usual."], "structure": {"cell": {"a": 8.735, "c": 7.136}, "sites": [["Ra", "2a", 0, 0, 0], ["In", "4c", 0, 0.5, 0], ["Te", "8j", 0.3236, 0.8236, 0.25]], "relaxed_in": "r²SCAN+rVV10", "starting_structure": "a guess, made by putting other elements into another crystal's structure, with its cell estimated from like compounds, by learned potentials and a fit to DFT's volumes"}, "values": {"band_gap_eV": 1.58, "gap_type": "indirect", "valence_top_at": "Γ", "conduction_bottom_at": "zone-boundary point k = (1, 0, 0)", "least_direct_gap_eV": 1.98, "least_direct_gap_at": "zone-boundary point k = (1, 0, 0)", "band_gap_with_spin_orbit_eV": 1.33, "least_direct_gap_with_spin_orbit_eV": 1.93}, "ground_state": {"method": "r²SCAN+rVV10", "program": "dft", "energy_above_hull_meV_per_atom": 9, "band_gap_eV": 1.22, "band_gap_with_spin_orbit_eV": 1.0, "magnetic_order": "none"}, "notes_on_the_results": {"notes": ["The remaining notes are on the crystal's structure and ground state.", "The crystal lies 9 meV per atom above another structure of this formula, one built by analogy with a form of BaIn₂Te₄, in space group Cccm."]}, "run_times": {"this_property": ["HSE06 single point with band energies (7 atoms, 63 k-points, bands at 5 k-points): 32 s on 32 vCPUs (Intel Xeon).", "HSE06 single point with band energies (7 atoms, 3×3×3 k-mesh, bands at 1 k-point): 16 s on 16 vCPUs (Intel Xeon).", "HSE06+SOC single point with band energies (7 atoms, 3×3×3 k-mesh, bands at 1 k-point): 4.3 min on 32 vCPUs (Intel Xeon).", "Together these used 2.6 vCPU-hours."]}}